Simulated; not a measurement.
{"material": "Fm-3m Ba₂MgWO₆(100) on Pnnm RuAs₂(010)", "family": "junctions of semiconductors and insulators", "design": {"substrate": "RuAs2", "film": "Ba2MgWO6", "fit": 1}, "method": "One abrupt interface between two stoichiometric slabs in vacuum, at 0 K, with the film strained to the substrate. Indices are on the axes of each space group's standard setting. Each crystal was relaxed beforehand in r²SCAN+rVV10 in VASP. The learned potential PET-MAD ranked its faces and endings, and with D3 chose the arrangement, and but for magnetic metals and some other magnets set the film's thinning and inner displacements and each slab's far face, which DFT holds as they are. r²SCAN+rVV10 in our DFT code (PAW, 480 eV, dipole correction) relaxed up to 6 Å on each side of the interface, and the same atoms of each slab alone, for up to three pairs of endings. The values are those of the pair with the highest work of separation less the cost of its two cuts, which is the potential's less what the bare slabs gain in DFT. Band edges are those of the unstrained bulk crystals in HSE06, plus any spin–orbit shift from r²SCAN in VASP, lined up by the atoms' potentials in each slab's middle, and followed to the interface along any field there.", "check_against_measurements": {"summary": "The valence offsets were compared with published measurements on 103 pairs, whatever face was measured, and the conduction offsets on 40, many of them derived from measured gaps. They were 0.91 and 0.93 eV off (root mean square). Half of the valence offsets were within 0.38 eV, but 19 missed by over 1 eV, and the worst by 3.9 eV. Sorted afterwards, those with a face that is said to be made neutral by a partly filled plane, or with a warning of a field, did no better than predicting no change, and those with a gap of over 6 eV were about 1.2 eV off. The work and the dipole are unchecked. About a fifth of the library was added after this comparison: most of its magnets, ordered alloys and semimetals, every crystal of over 24 atoms, and those with Pr, Nd or a noble gas.", "properties": {"valence offset": {"bar": "missed, with a mean error in a change of 0.92 eV, against a bar of 0.35 and 1.76 for predicting no change", "least_change_taken_as_resolved": "0.95 eV"}, "conduction offset": {"bar": "missed, with a mean error in a change of 0.70 eV, against a bar of 0.35 and 1.42 for predicting no change", "least_change_taken_as_resolved": "0.95 eV"}}}, "known_limit": "Our DFT code often warns that a k-mesh, which is shifted off Γ, lacks the crystal's symmetry. For 107 bulk crystals with that warning, the HSE06 gaps were within 0.1 eV of VASP's. Its effect on the slabs is untested.", "warnings": ["Nothing tests how far the two crystals would react in time, or whether this interface could be grown. Other faces, endings or oxygen contents can give very different values."], "caution": "Some of these results are doubtful; see the notes after them.", "substrate": {"formula": "RuAs2", "space_group": "Pnnm", "lattice_lengths_A": [5.427, 6.193, 2.992], "face": "(010)", "cells_in_the_ending": 1, "outer_planes_before_relaxing": "As, Ru at 0.8 Å, As at 1.7 Å", "on_the_relaxed_bare_face": "each element's outermost atom lies at a depth of 0.0 Å for As and 1.0 Å for Ru", "hse06_gap_eV": 1.0, "r2scan_rvv10_gap_without_spin_orbit_coupling_eV": 0.62, "spin_orbit_coupling_included": true, "bare_ionisation_energy_eV": 5.89, "bare_electron_affinity_eV": 4.89}, "film": {"formula": "Ba2MgWO6", "space_group": "Fm-3m", "lattice_lengths_A": [8.076, 8.076, 8.076], "face": "(100)", "cells_in_the_ending": 1, "outer_planes_before_relaxing": "BaO, MgWO₄ at 2.0 Å (the cut goes through a plane of Ba₂O₂, and leaves it partly filled, with BaO)", "on_the_relaxed_bare_face": "each element's outermost atom lies at a depth of 0.0 Å for O, 0.2 Å for Ba, 1.8 Å for W and 2.2 Å for Mg", "note": "The lattice lengths are the unstrained crystal's, and the bare levels the strained film's.", "hse06_gap_eV": 4.29, "r2scan_rvv10_gap_without_spin_orbit_coupling_eV": 3.31, "spin_orbit_coupling_included": true, "bare_ionisation_energy_eV": 4.8, "bare_electron_affinity_eV": 0.51}, "fit": "1 cell of Ba₂MgWO₆(100) on 2 of RuAs₂(010), with [01-1] along [100], in 32.5 Å² and 98 atoms; the film is strained by +4.8% and −5.0% in the plane and +0.5% along its normal", "values": {"valence_offset_eV": -1.08, "conduction_offset_eV": 2.21, "work_of_separation_J_per_m2": 0.9, "shortest_distance_across_A": 2.3, "interface_dipole_eV": -2.16, "alignment": "straddling (type I), with the lower conduction edge in RuAs₂ and the higher valence edge in RuAs₂"}, "standard_errors": {}, "definitions": {"valence_offset_eV": "The film's valence edge less the substrate's.", "conduction_offset_eV": "The film's conduction edge less the substrate's.", "work_of_separation_J_per_m2": "The energy to part the interface into two relaxed slabs, with the film still strained.", "shortest_distance_across_A": "The shortest distance between an atom of the substrate and one of the film.", "interface_dipole_eV": "How far joining raises the film's levels against the substrate's, from where a common vacuum level puts them."}, "search": ["the learned potential PET-MAD, with D3's dispersion, relaxed 30 placings of 3 pairs of endings, and has a work of separation of 1.00 J/m² for this one", "RuAs₂ ends, before relaxing and in one cell of its face, in As, Ru at 0.8 Å, As at 1.7 Å", "Ba₂MgWO₆ ends, before relaxing and in one cell of its face, in BaO, MgWO₄ at 2.0 Å (the cut goes through a plane of Ba₂O₂, and leaves it partly filled, with BaO)"], "other_endings": ["in the same DFT with Ba₂MgWO₆ ending in MgWO₄, Ba₂O₂ at 2.0 Å, which ranks 0.05 J/m² behind: valence offset −1.27 eV, conduction offset +2.02 eV, dipole +0.19 eV and work of separation 0.67 J/m², with a bare ionisation energy of 7.35 eV for Ba₂MgWO₆ and W–As nearest across (its joined cell's furthest atom, of Ru, moved 0.14 Å)", "in the same DFT with Ba₂MgWO₆ ending in Ba₂O₂, MgWO₄ at 2.1 Å, which ranks 0.19 J/m² behind: valence offset −0.44 eV, conduction offset +2.85 eV, dipole −1.37 eV and work of separation 0.52 J/m², with a bare ionisation energy of 4.95 eV for Ba₂MgWO₆ and O–As nearest across (its joined cell's furthest atom, of Ru, moved 0.14 Å)"], "bonding": "shortest distance across 2.30 Å (O–Ru, the film's atom first); contacts within 1.17 times their covalent radii and 0.7 Å of both atoms' shortest: O–Ru 3.1 per nm² at 2.30 Å, Ba–Ru 3.1 per nm² at 2.84 Å, Ba–As 9.2 per nm² at 3.42–3.53 Å", "structure": {"cell_A": [[0.0, 5.427, 0.0], [-5.983, 0.0, 0.0], [0.0, 0.0, 60.48]], "symbols": "As Ru As As Ru As As Ru As As Ru As As Ru As As Ru As As Ru As As Ru As As Ru As As Ru As As Ru As As Ru As As Ru As As Ru As As Ru As As Ru As Ba O Mg W O O O O O Ba Ba O Mg W O O O O O Ba Ba O Mg W O O O O O Ba Ba O Mg W O O O O O Ba Ba O Mg W O O O O O Ba", "substrate_atoms": 48, "positions_from_the_learned_potential_A": [[-2.99, 4.52, 7.81], [-1.5, 2.79, 8.76], [-2.98, 0.96, 9.47], [-1.49, 3.65, 10.94], [-2.99, 0.01, 11.75], [-1.49, 1.77, 12.58], [-2.99, 4.5, 14.01], [-1.5, 2.71, 14.84], [-2.99, 0.93, 15.66], [-1.5, 3.64, 17.11], [-2.99, 0.0, 17.93], [-1.5, 1.79, 18.76], [-2.99, 4.5, 20.2], [-1.5, 2.71, 21.03], [-2.99, 0.93, 21.86], [-1.5, 3.64, 23.3], [-2.99, 0.0, 24.13], [-1.5, 1.79, 24.95], [-2.99, 4.52, 26.41], [-1.51, 2.72, 27.21], [-2.99, 0.93, 28.1], [-1.51, 3.66, 29.49], [-3.0, 0.05, 30.37], [-1.46, 1.83, 31.16], [-5.98, 4.52, 7.81], [-4.49, 2.79, 8.76], [-5.98, 0.96, 9.47], [-4.48, 3.65, 10.94], [-5.98, 0.01, 11.75], [-4.48, 1.77, 12.58], [0.0, 4.5, 14.01], [-4.49, 2.71, 14.84], [0.0, 0.93, 15.66], [-4.49, 3.64, 17.11], [0.0, 0.0, 17.93], [-4.49, 1.79, 18.76], [0.0, 4.5, 20.2], [-4.49, 2.71, 21.03], [0.0, 0.93, 21.86], [-4.49, 3.64, 23.3], [0.0, 0.0, 24.13], [-4.49, 1.79, 24.95], [-0.0, 4.47, 26.36], [-4.48, 2.72, 27.21], [-0.0, 0.93, 27.96], [-4.49, 3.66, 29.49], [-0.01, 0.09, 30.11], [-4.54, 1.82, 31.15], [-5.98, 4.6, 52.47], [-2.98, 4.6, 52.67], [-5.97, 1.89, 50.5], [-2.98, 4.6, 50.86], [-1.51, 3.29, 50.77], [-4.46, 0.48, 50.77], [-1.5, 0.48, 50.77], [-4.46, 3.29, 50.77], [-2.98, 4.6, 48.85], [-2.98, 1.89, 48.74], [-5.98, 4.6, 48.68], [-5.97, 1.89, 48.55], [-2.98, 4.6, 46.63], [-5.97, 1.89, 46.64], [-4.58, 0.56, 46.64], [-1.39, 3.21, 46.64], [-4.58, 3.21, 46.64], [-1.39, 0.56, 46.64], [-5.97, 1.89, 44.7], [-5.98, 4.6, 44.58], [-2.98, 1.89, 44.63], [-2.98, 4.6, 44.51], [-5.98, 1.89, 42.58], [-2.98, 4.6, 42.58], [-1.58, 3.27, 42.58], [-4.38, 0.5, 42.58], [-1.58, 0.5, 42.58], [-4.38, 3.27, 42.58], [-2.98, 4.6, 40.64], [-2.98, 1.89, 40.52], [-5.98, 4.6, 40.58], [-5.98, 1.89, 40.46], [-2.98, 4.6, 38.52], [-5.97, 1.89, 38.52], [-4.58, 0.56, 38.52], [-1.39, 3.21, 38.52], [-4.58, 3.21, 38.52], [-1.39, 0.56, 38.52], [-5.97, 1.88, 36.61], [-5.98, 4.6, 36.48], [-2.99, 1.89, 36.41], [-2.98, 4.62, 36.33], [-5.98, 1.85, 34.63], [-2.98, 4.61, 34.34], [-1.54, 3.28, 34.44], [-4.44, 0.47, 34.45], [-1.52, 0.47, 34.44], [-4.41, 3.28, 34.45], [-2.99, 4.69, 32.47], [-5.96, 4.47, 32.75]], "relaxed_positions_A": [[-2.99, 4.52, 7.81], [-1.5, 2.79, 8.76], [-2.98, 0.96, 9.47], [-1.49, 3.65, 10.94], [-2.99, 0.01, 11.75], [-1.49, 1.77, 12.58], [-2.99, 4.5, 14.01], [-1.5, 2.71, 14.84], [-2.99, 0.93, 15.66], [-1.5, 3.64, 17.11], [-2.99, 0.0, 17.93], [-1.5, 1.79, 18.76], [-2.99, 4.5, 20.2], [-1.5, 2.71, 21.03], [-2.99, 0.93, 21.86], [-1.5, 3.64, 23.3], [-2.99, 0.0, 24.13], [-1.5, 1.79, 24.95], [-2.99, 4.51, 26.41], [-1.51, 2.72, 27.22], [-2.99, 0.93, 28.1], [-1.52, 3.64, 29.5], [-2.99, 0.06, 30.32], [-1.48, 1.82, 31.18], [-5.98, 4.52, 7.81], [-4.49, 2.79, 8.76], [-5.98, 0.96, 9.47], [-4.48, 3.65, 10.94], [-5.98, 0.01, 11.75], [-4.48, 1.77, 12.58], [0.0, 4.5, 14.01], [-4.49, 2.71, 14.84], [0.0, 0.93, 15.66], [-4.49, 3.64, 17.11], [0.0, 0.0, 17.93], [-4.49, 1.79, 18.76], [0.0, 4.5, 20.2], [-4.49, 2.71, 21.03], [0.0, 0.93, 21.86], [-4.49, 3.64, 23.3], [0.0, 0.0, 24.13], [-4.49, 1.79, 24.95], [0.0, 4.47, 26.38], [-4.47, 2.72, 27.22], [0.0, 0.93, 27.98], [-4.47, 3.64, 29.5], [0.0, 0.07, 30.14], [-4.5, 1.82, 31.18], [-5.98, 4.59, 52.49], [-2.98, 4.59, 52.69], [-5.98, 1.87, 50.52], [-2.98, 4.59, 50.88], [-1.51, 3.27, 50.79], [-4.46, 0.47, 50.79], [-1.51, 0.47, 50.79], [-4.46, 3.28, 50.8], [-2.98, 4.59, 48.87], [-2.99, 1.87, 48.76], [-5.98, 4.59, 48.7], [-5.97, 1.87, 48.57], [-2.98, 4.59, 46.66], [-5.98, 1.87, 46.66], [-4.58, 0.55, 46.66], [-1.39, 3.2, 46.66], [-4.58, 3.2, 46.66], [-1.39, 0.55, 46.66], [-5.98, 1.87, 44.72], [-5.98, 4.59, 44.6], [-2.99, 1.87, 44.65], [-2.98, 4.59, 44.54], [-5.98, 1.87, 42.6], [-2.98, 4.59, 42.6], [-1.59, 3.26, 42.6], [-4.38, 0.49, 42.6], [-1.59, 0.49, 42.6], [-4.38, 3.26, 42.6], [-2.98, 4.59, 40.66], [-2.98, 1.87, 40.54], [-5.98, 4.59, 40.6], [-5.98, 1.87, 40.48], [-2.98, 4.59, 38.54], [-5.98, 1.87, 38.54], [-4.58, 0.55, 38.54], [-1.39, 3.2, 38.54], [-4.58, 3.2, 38.54], [-1.39, 0.55, 38.54], [-5.98, 1.87, 36.62], [-5.98, 4.58, 36.51], [-2.98, 1.88, 36.44], [-2.98, 4.6, 36.33], [-5.98, 1.84, 34.65], [-2.98, 4.6, 34.35], [-1.55, 3.26, 34.44], [-4.44, 0.46, 34.45], [-1.53, 0.46, 34.44], [-4.42, 3.27, 34.44], [-2.99, 4.67, 32.46], [-5.97, 4.46, 32.78]], "largest_force_eV_per_A": 0.047}, "notes_on_the_results": {"warnings": ["Ba₂MgWO₆'s bare levels, and so the dipole, are those of its partly filled plane, and may be far from a real surface's. So may the line-up, where the crystals hardly bond."]}, "run_times": ["structure search with the learned potential PET-MAD and D3 (98 atoms): 315 s on 16 vCPUs (AMD EPYC).", "r²SCAN+rVV10 potentials and edges of a bulk crystal in our DFT code, 2 runs (6 to 10 atoms): 9 to 14 s each on 16 vCPUs (AMD EPYC).", "HSE06 band edges of a bulk crystal in our DFT code, 2 runs (6 to 10 atoms): 8 to 14 s each on 16 vCPUs (AMD EPYC).", "r²SCAN+rVV10 relaxation of a slab in our DFT code, 8 runs (48 to 98 atoms): 46 to 1,700 s each on 16 vCPUs (AMD EPYC, Intel Xeon).", "r²SCAN+rVV10 single point of a slab in our DFT code, 7 runs (48 to 98 atoms): 19 to 246 s each on 16 vCPUs (AMD EPYC, Intel Xeon)."]}